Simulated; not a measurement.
{"material": "P-6m2 TaN(10-10) on I-42d ZnSnSb₂(100)", "family": "metals on semiconductors and insulators", "design": {"substrate": "ZnSnSb2", "film": "TaN P-6m2", "fit": 1}, "method": "One abrupt interface between two stoichiometric slabs in vacuum, at 0 K, with the film strained to the substrate. Indices are on the axes of each space group's standard setting. Each crystal was relaxed beforehand in r²SCAN+rVV10 in VASP. The learned potential PET-MAD ranked its faces and endings, and with D3 chose the arrangement, and but for magnetic metals and some other magnets set the film's thinning and inner displacements and each slab's far face, which DFT holds as they are. r²SCAN+rVV10 in our DFT code (PAW, 480 eV, dipole correction) relaxed up to 6 Å on each side of the interface, and the same atoms of each slab alone, for up to three pairs of endings. The values are those of the pair with the highest work of separation less the cost of its two cuts, which is the potential's less what the bare slabs gain in DFT. Band edges are those of the unstrained bulk crystals in HSE06, plus any spin–orbit shift from r²SCAN in VASP, lined up by the atoms' potentials in each slab's middle, and followed to the interface along any field there.", "check_against_measurements": {"summary": "The barriers were compared with published measurements on 249 pairs, whatever face was measured and with a pair's two barriers related by its measured gap, and were 0.45 eV off for electrons and 0.53 for holes (root mean square), with the largest misses on wide gaps. Their differences between two substrates under one metal beat predicting none, though for electrons only narrowly without the gaps of over 5 eV, but those between two metals on one substrate didn't: they were 0.44 eV off against 0.38, though 70% of those measured at 0.2 eV or more had the right sign. The works were compared with those of 62 pairs, mostly from liquid drops on ceramics or glass and then raised by 28% (the median by which the solid metals' calculated surface energies exceed their liquids' measured surface tensions), and were 0.76 J/m² too high on average, most of all on nitrides, SiC and diamond, and their differences were worse than predicting none (1.04 against 0.54 J/m²). The dipole is unchecked. Where two metals' barriers were calculated to differ by 0.65 eV or more, the measured difference was typically a third of that, so a ranking of metals is the calculation's, and may not hold in real contacts. The 25 electron barriers that were calculated at 0.6 eV or less, with 1.5 eV or more for holes, were 0.5 eV too low on average. About a fifth of the library was added after this comparison: most of its magnets, ordered alloys and semimetals, every crystal of over 24 atoms, and those with Pr, Nd or a noble gas. Eleven electron barriers with those metals, seven of them Cr's, were then 0.77 eV off, or 0.43 without Cr on BN, which was 2.2 eV too low. Three more were stopped unfinished.", "properties": {"electron barrier": {"bar": "missed, with an error in a change of substrate of 0.63 eV, against a bar of 0.40 and 1.31 for predicting no change", "least_change_taken_as_resolved": "0.65 eV"}, "hole barrier": {"bar": "missed, with an error in a change of substrate of 0.80 eV, against a bar of 0.40 and 1.71 for predicting no change", "least_change_taken_as_resolved": "0.8 eV"}}, "failed": {"a barrier's change between two metals on one substrate": "an error of 0.44 eV, against a bar of 0.40 and 0.38 for predicting no change", "work of separation": "an error in a change of 1.04 J/m², against a bar of 0.45 and 0.54 for predicting no change"}}, "warnings": ["Nothing tests how far the two crystals would react in time, or whether this interface could be grown. Other faces, endings or oxygen contents can give very different values."], "caution": "Some of these results are doubtful; see the notes after them.", "substrate": {"formula": "ZnSnSb2", "space_group": "I-42d", "lattice_lengths_A": [6.287, 6.287, 12.616], "face": "(100)", "cells_in_the_ending": 1, "outer_planes_before_relaxing": "Sb₂, Zn₂Sn₂ at 1.7 Å (the cut goes through a plane of Sb₃, and leaves it partly filled, with Sb₂)", "on_the_relaxed_bare_face": "each element's outermost atom lies at a depth of 0.0 Å for Sb, 1.7 Å for Sn and 1.8 Å for Zn", "hse06_gap_eV": 0.36, "r2scan_rvv10_gap_without_spin_orbit_coupling_eV": 0.23, "spin_orbit_coupling_included": true, "bare_ionisation_energy_eV": 4.48, "bare_electron_affinity_eV": 4.12}, "film": {"formula": "TaN", "space_group": "P-6m2", "lattice_lengths_A": [2.931, 2.931, 2.881], "face": "(10-10)", "cells_in_the_ending": 1, "outer_planes_before_relaxing": "N, Ta at 0.8 Å, N at 2.5 Å", "on_the_relaxed_bare_face": "each element's outermost atom lies at a depth of 0.0 Å for N and 0.6 Å for Ta", "note": "The lattice lengths are the unstrained crystal's, and the bare levels the strained film's.", "bare_work_function_eV": 5.57}, "fit": "10 cells of TaN(10-10) on 1 of ZnSnSb₂(100), with [1-216] along [010], in 79.3 Å² and 156 atoms; the film is strained by −2.3% and −3.8% in the plane and +1.5% along its normal", "values": {"electron_barrier_eV": 0.47, "hole_barrier_eV": -0.11, "work_of_separation_J_per_m2": 0.28, "shortest_distance_across_A": 3.03, "interface_dipole_eV": 0.99}, "standard_errors": {"electron_barrier_eV": 0.2, "hole_barrier_eV": 0.2, "interface_dipole_eV": 0.2}, "definitions": {"electron_barrier_eV": "The substrate's conduction edge less the Fermi level.", "hole_barrier_eV": "The Fermi level less the substrate's valence edge.", "work_of_separation_J_per_m2": "The energy to part the interface into two relaxed slabs, with the film still strained.", "shortest_distance_across_A": "The shortest distance between an atom of the substrate and one of the film.", "interface_dipole_eV": "How far joining raises the film's levels against the substrate's, from where a common vacuum level puts them.", "standard_errors": "Rough allowances for tied endings, a field in a slab, charge in r²SCAN's bands or a semimetal's gap on the k-mesh. They aren't statistical, and leave out the method's own error."}, "search": ["the learned potential PET-MAD, with D3's dispersion, relaxed 32 placings, and has a work of separation of 0.31 J/m² for this one", "ZnSnSb₂ ends, before relaxing and in one cell of its face, in Sb₂, Zn₂Sn₂ at 1.7 Å (the cut goes through a plane of Sb₃, and leaves it partly filled, with Sb₂)", "TaN ends, before relaxing and in one cell of its face, in N, Ta at 0.8 Å, N at 2.5 Å"], "other_endings": [], "bonding": "shortest distance across 3.03 Å (N–Sb, the film's atom first); contacts within 1.17 times their covalent radii and 0.7 Å of both atoms' shortest: Ta–Sb 2.5 per nm² at 3.05–3.10 Å", "structure": {"cell_A": [[6.287, 0.0, 0.0], [0.0, 12.616, 0.0], [0.0, 0.0, 50.4]], "symbols": "Sb Sb Zn Zn Sn Sn Sb Sb Sb Sb Zn Zn Sn Sn Sb Sb Sb Sb Zn Zn Sn Sn Sb Sb Sb Sb Zn Zn Sn Sn Sb Sb Sb Sb Zn Zn Sn Sn Sb Sb Sb Sb Zn Zn Sn Sn Sb Sb Sb Sb Zn Zn Sn Sn Sb Sb Ta N Ta N Ta N Ta N Ta N Ta N Ta N Ta N Ta N Ta N Ta N Ta N Ta N Ta N Ta N Ta N Ta N Ta N Ta N Ta N Ta N Ta N Ta N Ta N Ta N Ta N Ta N Ta N Ta N Ta N Ta N Ta N Ta N Ta N Ta N Ta N Ta N Ta N Ta N Ta N Ta N Ta N Ta N Ta N Ta N Ta N Ta N Ta N Ta N Ta N", "substrate_atoms": 56, "positions_from_the_learned_potential_A": [[5.5, 4.49, 7.56], [1.2, 2.34, 7.51], [2.34, 8.56, 9.64], [0.42, 0.64, 9.35], [3.28, 3.42, 9.19], [0.52, 6.52, 9.26], [1.5, 11.02, 10.43], [4.62, 7.72, 10.68], [4.75, 1.57, 10.76], [1.66, 4.73, 11.1], [6.25, 3.11, 12.3], [3.2, 6.33, 12.39], [6.22, 9.46, 12.26], [3.09, 12.53, 12.3], [4.72, 4.73, 13.72], [1.4, 1.58, 13.89], [1.74, 7.88, 13.89], [4.72, 11.04, 14.05], [3.14, 9.46, 15.46], [0.0, 0.0, 15.46], [3.14, 3.15, 15.46], [0.0, 6.31, 15.46], [1.57, 11.04, 16.86], [4.55, 7.88, 17.03], [4.88, 1.58, 17.03], [1.57, 4.73, 17.2], [0.0, 3.15, 18.6], [3.14, 6.31, 18.6], [0.0, 9.46, 18.6], [3.14, 0.0, 18.6], [4.72, 4.73, 20.0], [1.4, 1.58, 20.17], [1.74, 7.88, 20.17], [4.72, 11.04, 20.34], [3.14, 9.46, 21.74], [0.0, 0.0, 21.74], [3.14, 3.15, 21.74], [0.0, 6.31, 21.74], [1.57, 11.04, 23.15], [4.55, 7.88, 23.32], [4.88, 1.58, 23.32], [1.57, 4.73, 23.48], [0.01, 3.14, 24.89], [3.08, 6.34, 24.82], [0.07, 9.44, 24.92], [3.22, 12.53, 24.88], [4.63, 4.77, 26.14], [1.59, 1.6, 26.4], [1.66, 7.74, 26.54], [4.76, 10.96, 26.74], [3.89, 8.58, 27.66], [6.01, 0.43, 27.68], [3.05, 3.39, 28.04], [5.73, 6.61, 27.96], [5.23, 2.19, 29.41], [0.7, 4.45, 29.46], [5.47, 8.39, 42.89], [6.09, 6.5, 41.99], [4.84, 7.13, 40.3], [5.47, 5.24, 39.44], [5.47, 8.4, 37.74], [6.1, 6.51, 36.87], [4.84, 7.13, 35.16], [5.47, 5.24, 34.3], [4.22, 5.88, 32.54], [6.1, 6.52, 31.88], [5.47, 2.09, 42.89], [6.09, 0.19, 41.99], [4.84, 0.83, 40.3], [5.47, 11.55, 39.44], [5.47, 2.09, 37.74], [6.1, 0.2, 36.87], [4.84, 0.83, 35.16], [5.47, 11.55, 34.31], [4.21, 12.18, 32.54], [6.09, 0.17, 31.88], [0.44, 4.61, 42.89], [1.06, 2.72, 41.99], [6.1, 3.35, 40.3], [0.44, 1.46, 39.44], [0.44, 4.61, 37.74], [1.07, 2.72, 36.87], [6.1, 3.35, 35.15], [0.43, 1.46, 34.3], [5.46, 2.08, 32.46], [1.09, 2.7, 31.88], [1.69, 7.13, 42.89], [2.32, 5.24, 41.99], [1.07, 5.87, 40.3], [1.69, 3.98, 39.44], [1.7, 7.14, 37.74], [2.32, 5.24, 36.87], [1.07, 5.87, 35.16], [1.69, 3.98, 34.3], [0.44, 4.62, 32.48], [2.35, 5.26, 31.91], [0.44, 10.92, 42.89], [1.06, 9.03, 41.99], [6.1, 9.66, 40.3], [0.44, 7.77, 39.44], [0.44, 10.92, 37.74], [1.07, 9.03, 36.87], [6.1, 9.66, 35.16], [0.44, 7.76, 34.31], [5.47, 8.4, 32.54], [1.07, 9.02, 31.89], [1.69, 0.82, 42.89], [2.32, 11.55, 41.99], [1.07, 12.18, 40.3], [1.69, 10.29, 39.44], [1.7, 0.83, 37.74], [2.32, 11.55, 36.87], [1.07, 12.18, 35.16], [1.7, 10.29, 34.31], [0.44, 10.91, 32.54], [2.33, 11.54, 31.9], [2.95, 3.35, 42.89], [3.58, 1.46, 41.99], [2.32, 2.09, 40.3], [2.95, 0.2, 39.44], [2.95, 3.35, 37.74], [3.58, 1.46, 36.87], [2.32, 2.09, 35.16], [2.95, 0.2, 34.31], [1.69, 0.82, 32.54], [3.56, 1.44, 31.9], [4.21, 5.87, 42.89], [4.84, 3.98, 41.99], [3.58, 4.61, 40.3], [4.21, 2.72, 39.44], [4.21, 5.87, 37.74], [4.84, 3.98, 36.87], [3.58, 4.61, 35.16], [4.21, 2.72, 34.3], [2.95, 3.35, 32.56], [4.82, 4.0, 31.88], [2.95, 9.66, 42.89], [3.58, 7.76, 41.99], [2.32, 8.4, 40.3], [2.95, 6.5, 39.44], [2.95, 9.66, 37.74], [3.58, 7.77, 36.87], [2.33, 8.4, 35.16], [2.96, 6.51, 34.31], [1.7, 7.14, 32.54], [3.58, 7.77, 31.88], [4.21, 12.18, 42.89], [4.84, 10.29, 41.99], [3.58, 10.92, 40.3], [4.21, 9.03, 39.44], [4.21, 12.18, 37.74], [4.84, 10.29, 36.87], [3.58, 10.92, 35.16], [4.21, 9.03, 34.31], [2.95, 9.66, 32.54], [4.84, 10.28, 31.89]], "relaxed_positions_A": [[5.5, 4.49, 7.56], [1.2, 2.34, 7.51], [2.34, 8.56, 9.64], [0.42, 0.64, 9.35], [3.28, 3.42, 9.19], [0.52, 6.52, 9.26], [1.5, 11.02, 10.43], [4.62, 7.72, 10.68], [4.75, 1.57, 10.76], [1.66, 4.73, 11.1], [6.25, 3.11, 12.3], [3.2, 6.33, 12.39], [6.22, 9.46, 12.26], [3.09, 12.53, 12.3], [4.72, 4.73, 13.72], [1.4, 1.58, 13.89], [1.74, 7.88, 13.89], [4.72, 11.04, 14.05], [3.14, 9.46, 15.46], [0.0, 0.0, 15.46], [3.14, 3.15, 15.46], [0.0, 6.31, 15.46], [1.57, 11.04, 16.86], [4.55, 7.88, 17.03], [4.88, 1.58, 17.03], [1.57, 4.73, 17.2], [0.0, 3.15, 18.6], [3.14, 6.31, 18.6], [0.0, 9.46, 18.6], [3.14, 0.0, 18.6], [4.72, 4.73, 20.0], [1.4, 1.58, 20.17], [1.74, 7.88, 20.17], [4.72, 11.04, 20.34], [3.14, 9.46, 21.74], [0.0, 0.0, 21.74], [3.14, 3.15, 21.74], [0.0, 6.31, 21.74], [1.57, 11.04, 23.15], [4.55, 7.88, 23.32], [4.88, 1.58, 23.32], [1.57, 4.73, 23.48], [0.01, 3.14, 24.91], [3.07, 6.34, 24.82], [0.07, 9.45, 24.92], [3.21, 12.53, 24.89], [4.63, 4.78, 26.15], [1.55, 1.58, 26.41], [1.63, 7.72, 26.54], [4.74, 10.93, 26.74], [3.82, 8.59, 27.67], [5.95, 0.41, 27.69], [3.0, 3.41, 28.02], [5.7, 6.65, 28.0], [5.17, 2.18, 29.41], [0.64, 4.47, 29.47], [5.48, 8.4, 42.9], [6.11, 6.51, 42.01], [4.85, 7.14, 40.32], [5.48, 5.25, 39.45], [5.48, 8.4, 37.76], [6.11, 6.51, 36.89], [4.85, 7.14, 35.17], [5.48, 5.25, 34.3], [4.22, 5.89, 32.56], [6.11, 6.53, 31.88], [5.48, 2.09, 42.9], [6.11, 0.2, 42.01], [4.85, 0.83, 40.32], [5.48, 11.55, 39.45], [5.48, 2.09, 37.76], [6.11, 0.2, 36.89], [4.85, 0.83, 35.16], [5.48, 11.55, 34.3], [4.23, 12.18, 32.55], [6.11, 0.18, 31.88], [0.45, 4.61, 42.9], [1.08, 2.72, 42.01], [6.11, 3.35, 40.32], [0.45, 1.46, 39.45], [0.45, 4.62, 37.76], [1.08, 2.72, 36.89], [6.11, 3.35, 35.16], [0.45, 1.46, 34.29], [5.48, 2.09, 32.49], [1.11, 2.71, 31.89], [1.71, 7.14, 42.9], [2.33, 5.24, 42.01], [1.08, 5.88, 40.32], [1.71, 3.98, 39.45], [1.71, 7.14, 37.76], [2.34, 5.25, 36.89], [1.08, 5.88, 35.17], [1.71, 3.98, 34.3], [0.45, 4.62, 32.51], [2.36, 5.26, 31.9], [0.45, 10.92, 42.9], [1.08, 9.03, 42.01], [6.11, 9.66, 40.32], [0.45, 7.77, 39.45], [0.45, 10.92, 37.76], [1.08, 9.03, 36.89], [6.11, 9.66, 35.17], [0.45, 7.77, 34.3], [5.48, 8.41, 32.54], [1.08, 9.03, 31.89], [1.71, 0.83, 42.9], [2.33, 11.55, 42.01], [1.08, 12.18, 40.32], [1.71, 10.29, 39.45], [1.71, 0.83, 37.76], [2.34, 11.56, 36.89], [1.08, 12.18, 35.17], [1.71, 10.29, 34.3], [0.45, 10.92, 32.54], [2.34, 11.55, 31.89], [2.96, 3.35, 42.9], [3.59, 1.46, 42.01], [2.34, 2.09, 40.32], [2.96, 0.2, 39.45], [2.96, 3.35, 37.76], [3.59, 1.46, 36.89], [2.33, 2.09, 35.17], [2.96, 0.2, 34.3], [1.71, 0.82, 32.56], [3.57, 1.45, 31.9], [4.22, 5.87, 42.9], [4.85, 3.98, 42.01], [3.59, 4.61, 40.32], [4.22, 2.72, 39.45], [4.22, 5.88, 37.76], [4.85, 3.99, 36.89], [3.6, 4.62, 35.17], [4.22, 2.72, 34.3], [2.97, 3.36, 32.57], [4.83, 4.01, 31.9], [2.96, 9.66, 42.9], [3.59, 7.77, 42.01], [2.34, 8.4, 40.32], [2.96, 6.51, 39.45], [2.96, 9.66, 37.76], [3.59, 7.77, 36.89], [2.34, 8.4, 35.17], [2.97, 6.51, 34.3], [1.71, 7.14, 32.55], [3.59, 7.78, 31.88], [4.22, 12.18, 42.9], [4.85, 10.29, 42.01], [3.59, 10.92, 40.32], [4.22, 9.03, 39.45], [4.22, 12.19, 37.76], [4.85, 10.29, 36.89], [3.59, 10.92, 35.17], [4.22, 9.03, 34.3], [2.96, 9.66, 32.54], [4.85, 10.29, 31.89]], "largest_force_eV_per_A": 0.02}, "notes_on_the_results": {"known_limit": "Against measurements of liquid metals on crystals with a gap, this method's works of separation did worse than predicting no change. They are those of ideal, clean faces, and can be many times the measured ones, above all on diamond, SiC and nitrides. Our DFT code often warns that a k-mesh, which is shifted off Γ, lacks the crystal's symmetry. For 107 bulk crystals with that warning, the HSE06 gaps were within 0.1 eV of VASP's. Its effect on the slabs is untested. ", "warnings": ["ZnSnSb₂'s bare levels, and so the dipole, are those of its partly filled plane, and may be far from a real surface's. So may the line-up, where the crystals hardly bond.", "r²SCAN all but closes ZnSnSb₂'s gap, so its edges are less sure.", "The Fermi level has reached r²SCAN's own valence band, whose carriers hold it back, so the barriers are less sure. The edges are read just behind the relaxed atoms.", "A negative barrier's size isn't reliable, since the edges were corrected after the charge had settled, and the k-mesh misses the band's extremum. It means that there is little or no barrier, and that the other is about the gap.", "Alone, the slab of ZnSnSb₂ has rearranged, moving an atom of Zn by 1.3 Å, much as in the joined cell. Its bare levels are that slab's, and the work is measured against it."]}, "run_times": ["structure search with the learned potential PET-MAD and D3 (156 atoms): 287 s on 16 vCPUs (AMD EPYC).", "r²SCAN+rVV10 potentials and edges of a bulk crystal in our DFT code (8 atoms): 10 s on 16 vCPUs (AMD EPYC).", "HSE06 band edges of a bulk crystal in our DFT code (8 atoms): 34 s on 16 vCPUs (Intel Xeon).", "r²SCAN+rVV10 relaxation of a slab in our DFT code, 3 runs (56 to 156 atoms): 62 to 650 s each on 16 vCPUs (AMD EPYC).", "r²SCAN+rVV10 single point of a slab in our DFT code (156 atoms): 581 s on 60 vCPUs (AMD EPYC).", "r²SCAN+rVV10 single point of a slab in our DFT code, 2 runs (56 to 100 atoms): 113 to 147 s each on 16 vCPUs (AMD EPYC, Intel Xeon)."]}